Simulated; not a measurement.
{"title": "Ordered monolayers of R–PO(OH)₂ (R = octyl) on bare Cu(110)", "method": "Plane-wave PAW DFT in VASP 6.6.1, at 0 K with no vibrations. rev-vdW-DF2 relaxed the structures, and r²SCAN+rVV10, optB88-vdW and BEEF-vdW are single points on those. The three vdW-DFs use VASP's recommended PAW datasets at 500 eV, and r²SCAN+rVV10 harder ones at 600 eV. The single points have real-space projectors, a dipole correction and on a metal a finer mesh of k-points than the relaxations. Smearing is Gaussian, of 0.15 eV on a metal and otherwise 0.03, and energies are extrapolated to none. At each density, rigid molecules with extended chains were packed from random starts, the learned potential PET-MAD-S with D3 relaxed and varied the best of those, and DFT relaxed the lowest few. The free molecule is the lowest of up to four conformers, with its chain extended. A second search on the potential began from the lowest arrangements of the heads and their protons that it had found with ethyl tails.", "known_errors": "This kind of calculation missed our marks against measured monolayers, each of which was compared at its measured density, or else at the one with the lowest energy per molecule. For 33 layers the change of work function was off by 0.5 to 0.6 eV (69 to 87%, by the functional), mostly too negative, which is about as poor as guessing one value. Only 8 of those were measured from a clean face, and there rev-vdW-DF2 was off by 0.4 eV (56%). The tilts of 22 were off by 23° (109%), mostly too large. The thicknesses of 13 were off by 18%, and the densities of 18 by 19%, both mostly too small. The energies are unchecked. A second, harder search of 55 random layers found a packing over 0.1 eV lower for 3 of them, by up to 0.3 eV (16%). It moved their changes of work function, which depend strongly on the packing, by about 0.14 eV (12%) on average, and by up to 1.6 eV. Finer k-points moved 16 layers' energies by at most 0.02 eV (0.3% on average). The layer is a perfect crystal with at most three molecules in its cell, on a flat face. So small a cell can space the heads unevenly, which overstates a layer's crowding. A real layer has disordered chains, domains and pinholes, and may rebuild the face, as thiolates do on Cu, Ag and Au by binding adatoms. The search started from the stated form of the head, with acidic protons free to move, so another form may be lower. No barrier to forming the layer, or to its falling apart, was calculated. The energies leave out the entropy that a gas loses on binding, and any solvent, so they don't by themselves say which density forms. ", "face": {"name": "bare Cu(110)", "made": "The slab was cut from the bulk crystal, with 6 atomic layers. The lowest 2 are held at the bulk's places. It keeps the lattice constants of r²SCAN+rVV10, and was relaxed again in each layer's own cell.", "known_error": "This slab is thin: in single points with six more planes, two layers bound about 0.05 eV (2 to 5%) more weakly, and their changes of work function were up to 0.1 eV more negative, which is a third of the smaller."}, "molecule": {"formula": "C₈H₁₉O₃P", "smiles": "OP(=O)(O)CCCCCCCC", "R": "octyl"}, "equation": "R–PO(OH)₂ → RPO₃H* + ½ H₂", "notation": "* marks what is on the face, and a negative energy is downhill from the clean face and the gas. A tilt is from the face's normal, and the thickness runs from the clean face's highest atom to each molecule's highest, both other than H, and is averaged over the cell's molecules. The change of work function is that of the vacuum level over the face, against that under the slab.", "layers": [{"molecules_per_nm²": 4.46, "area_per_molecule_Å²": 22.4, "molecules_in_the_cell": 2, "k_points": "4×10", "energy_of_the_equation_per_molecule_eV": {"rev-vdW-DF2": -2.56, "r²SCAN+rVV10": -2.98, "optB88-vdW": -2.97, "BEEF-vdW": -1.88}, "energy_per_area_in_rev-vdW-DF2_eV_per_nm²": -11.4, "change_of_work_function_eV": {"rev-vdW-DF2": -0.47, "r²SCAN+rVV10": -0.43, "optB88-vdW": -0.41, "BEEF-vdW": -0.3}, "work_function_of_the_clean_slab_eV": {"rev-vdW-DF2": 4.72, "r²SCAN+rVV10": 4.55, "optB88-vdW": 4.75, "BEEF-vdW": 4.65}, "tilt_of_each_tail_degrees": [42, 42], "thickness_Å": 10.6, "gauche_bonds_within_the_cell's_tails": 0, "each_molecule's_bonds_to_the_face_Å": ["O–Cu 1.94, O–Cu 1.98", "O–Cu 2.02, O–Cu 2.07, O–Cu 2.09"], "packings_relaxed_with_the_potential": 236, "DFT's_other_packings_above_it_eV_per_molecule": [0.0, 0.07, 0.15]}, {"molecules_per_nm²": 3.72, "area_per_molecule_Å²": 26.9, "molecules_in_the_cell": 1, "k_points": "7×9", "energy_of_the_equation_per_molecule_eV": {"rev-vdW-DF2": -2.52, "r²SCAN+rVV10": -2.93, "optB88-vdW": -2.89, "BEEF-vdW": -1.9}, "energy_per_area_in_rev-vdW-DF2_eV_per_nm²": -9.4, "change_of_work_function_eV": {"rev-vdW-DF2": -0.67, "r²SCAN+rVV10": -0.64, "optB88-vdW": -0.63, "BEEF-vdW": -0.53}, "work_function_of_the_clean_slab_eV": {"rev-vdW-DF2": 4.73, "r²SCAN+rVV10": 4.55, "optB88-vdW": 4.77, "BEEF-vdW": 4.66}, "tilt_of_each_tail_degrees": [50], "thickness_Å": 9.5, "gauche_bonds_within_the_cell's_tails": 0, "each_molecule's_bonds_to_the_face_Å": ["O–Cu 2.04, O–Cu 2.05, O–Cu 2.10"], "packings_relaxed_with_the_potential": 240, "DFT's_other_packings_above_it_eV_per_molecule": [0.08, 0.08]}, {"molecules_per_nm²": 3.19, "area_per_molecule_Å²": 31.4, "molecules_in_the_cell": 2, "k_points": "5×6", "energy_of_the_equation_per_molecule_eV": {"rev-vdW-DF2": -2.35, "r²SCAN+rVV10": -2.73, "optB88-vdW": -2.68, "BEEF-vdW": -1.8}, "energy_per_area_in_rev-vdW-DF2_eV_per_nm²": -7.5, "change_of_work_function_eV": {"rev-vdW-DF2": -1.14, "r²SCAN+rVV10": -1.12, "optB88-vdW": -1.1, "BEEF-vdW": -0.99}, "work_function_of_the_clean_slab_eV": {"rev-vdW-DF2": 4.73, "r²SCAN+rVV10": 4.55, "optB88-vdW": 4.76, "BEEF-vdW": 4.65}, "tilt_of_each_tail_degrees": [59, 54], "thickness_Å": 9.0, "gauche_bonds_within_the_cell's_tails": 0, "each_molecule's_bonds_to_the_face_Å": ["O–Cu 2.05, O–Cu 2.09, O–Cu 2.12, O–Cu 2.16", "O–Cu 1.97, O–Cu 2.04"], "packings_relaxed_with_the_potential": 236, "DFT's_other_packings_above_it_eV_per_molecule": [0.05, 0.11]}], "between_the_densities": {"molecules_per_nm²_with_the_lowest_energy_per_molecule": {"rev-vdW-DF2": 4.46, "r²SCAN+rVV10": 4.46, "optB88-vdW": 4.46, "BEEF-vdW": 3.72}, "one_density_is_within_0.05_eV_of_the_lowest_in_every_method": true, "energy_of_each_added_molecule_eV": {"from 3.19 to 3.72 per nm²": {"rev-vdW-DF2": -3.6, "r²SCAN+rVV10": -4.1, "optB88-vdW": -4.1, "BEEF-vdW": -2.5}, "from 3.72 to 4.46 per nm²": {"rev-vdW-DF2": -2.8, "r²SCAN+rVV10": -3.2, "optB88-vdW": -3.4, "BEEF-vdW": -1.8}}, "note": "An added molecule's energy is a small difference between two layers, which magnifies their errors several times."}, "structure_of_one_layer": {"molecules_per_nm²": 4.46, "cell_Å": [[-7.552, 7.121, 0.0], [-2.518, -3.56, 0.0], [0.0, 0.0, 42.0]], "atoms_Å": ["Cu -6.29 5.34 1.00 held", "Cu -7.55 3.56 2.26 held", "Cu -6.29 5.34 3.54", "Cu -7.55 3.55 4.83", "Cu -6.29 5.33 6.10", "Cu -2.49 -0.02 7.35", "Cu -3.78 1.78 1.00 held", "Cu -5.04 0.00 2.26 held", "Cu -3.78 1.78 3.54", "Cu -5.04 0.01 4.85", "Cu -3.75 1.79 6.11", "Cu -7.57 3.59 7.36", "Cu -6.29 1.78 1.00 held", "Cu -5.04 3.56 2.26 held", "Cu -6.29 1.78 3.54", "Cu -5.03 3.55 4.85", "Cu -6.32 1.78 6.12", "Cu 0.01 -0.01 7.30", "Cu -3.78 -1.78 1.00 held", "Cu -2.52 0.00 2.26 held", "Cu -3.78 -1.77 3.53", "Cu -2.52 0.01 4.83", "Cu -3.78 -1.77 6.11", "Cu -5.06 3.54 7.36", "Cu -1.26 -1.78 1.00 held", "Cu 0.00 0.00 2.26 held", "Cu -1.26 -1.78 3.52", "Cu 0.00 0.00 4.81", "Cu -1.25 -1.76 6.03", "Cu -5.02 0.01 7.35", "O -5.19 3.14 9.30", "P -5.15 1.76 10.02", "O -4.68 0.58 9.17", "O -6.59 1.48 10.62", "C -4.03 1.95 11.42", "C -3.86 0.71 12.30", "C -2.73 0.90 13.32", "C -2.51 -0.31 14.23", "C -1.34 -0.12 15.20", "C -1.12 -1.31 16.13", "C 0.05 -1.09 17.10", "C 0.28 -2.27 18.05", "H -7.09 0.75 10.09", "H -4.37 2.82 12.01", "H -3.06 2.24 10.97", "H -3.64 -0.17 11.67", "H -4.81 0.49 12.83", "H -2.94 1.79 13.94", "H -1.79 1.12 12.77", "H -2.34 -1.21 13.61", "H -3.44 -0.52 14.80", "H -0.42 0.07 14.62", "H -1.52 0.79 15.80", "H -2.04 -1.50 16.71", "H -0.93 -2.22 15.54", "H -0.13 -0.17 17.69", "H 0.97 -0.90 16.52", "H 1.14 -2.08 18.72", "H 0.48 -3.20 17.50", "H -0.60 -2.45 18.69", "O -1.70 -0.53 9.14", "P -1.66 -1.91 9.84", "O -1.29 -3.10 8.93", "O -3.08 -2.20 10.49", "C -0.49 -1.76 11.19", "C -0.37 -2.98 12.11", "C 0.77 -2.80 13.11", "C 0.97 -4.00 14.03", "C 2.14 -3.82 15.00", "C 2.36 -5.00 15.94", "C 3.52 -4.78 16.91", "C 3.77 -5.96 17.85", "H -3.62 -2.90 9.97", "H -0.75 -0.86 11.76", "H 0.48 -1.55 10.70", "H -0.19 -3.89 11.51", "H -1.33 -3.13 12.65", "H 0.59 -1.90 13.72", "H 1.70 -2.60 12.55", "H 1.14 -4.91 13.42", "H 0.04 -4.19 14.60", "H 3.06 -3.63 14.42", "H 1.97 -2.90 15.60", "H 1.44 -5.19 16.52", "H 2.54 -5.91 15.34", "H 3.34 -3.87 17.50", "H 4.44 -4.58 16.33", "H 4.63 -5.78 18.52", "H 3.97 -6.89 17.29", "H 2.89 -6.15 18.49"]}, "run_times": ["rev-vdW-DF2 relaxation of a molecule in VASP, with the learned potential PET-MAD-S choosing the steps, 4 runs (31 atoms): 406 to 775 s each on 32 vCPUs (AMD EPYC).", "single points of a molecule in VASP, in rev-vdW-DF2, optB88-vdW, BEEF-vdW (31 atoms): 419 s on 32 vCPUs (AMD EPYC).", "single points of a molecule in VASP, in r²SCAN+rVV10 (31 atoms): 472 s on 32 vCPUs (AMD EPYC).", "rev-vdW-DF2 relaxation of a molecule in VASP, with the learned potential PET-MAD-S choosing the steps (2 atoms): 160 s on 8 vCPUs (AMD EPYC).", "single points of a molecule in VASP, in rev-vdW-DF2, optB88-vdW, BEEF-vdW (2 atoms): 206 s on 8 vCPUs (AMD EPYC).", "single points of a molecule in VASP, in r²SCAN+rVV10 (2 atoms): 183 s on 8 vCPUs (AMD EPYC).", "search over packings with the learned potential PET-MAD-S and D3, 12 runs (54 to 102 atoms): 261 to 778 s each on 32 vCPUs (AMD EPYC, Intel Xeon).", "rev-vdW-DF2 relaxation in VASP, with the learned potential PET-MAD-S choosing the steps, 9 runs (90 to 102 atoms): 1,159 to 14,108 s each on 32 vCPUs (AMD EPYC, Intel Xeon).", "rev-vdW-DF2 relaxation in VASP, with the learned potential PET-MAD-S choosing the steps, 10 runs (18 to 48 atoms): 666 to 5,534 s each on 16 vCPUs (AMD EPYC, Intel Xeon).", "single points in VASP, in rev-vdW-DF2, optB88-vdW, BEEF-vdW, 2 runs (90 to 102 atoms): 2,086 to 4,454 s each on 32 vCPUs (AMD EPYC, Intel Xeon).", "single points in VASP, in r²SCAN+rVV10, 6 runs (18 to 102 atoms): 1,030 to 5,291 s each on 32 vCPUs (AMD EPYC, Intel Xeon).", "single points in VASP, in rev-vdW-DF2, with spin, 2 runs (90 to 102 atoms): 798 to 2,847 s each on 32 vCPUs (AMD EPYC).", "single points in VASP, in rev-vdW-DF2, optB88-vdW, BEEF-vdW, 4 runs (18 to 48 atoms): 1,315 to 7,246 s each on 16 vCPUs (AMD EPYC, Intel Xeon).", "search over packings with the learned potential PET-MAD-S and D3, 6 runs (30 to 48 atoms): 158 to 371 s each on 16 vCPUs (AMD EPYC, Intel Xeon).", "single points in VASP, in rev-vdW-DF2, with spin (48 atoms): 1,044 s on 16 vCPUs (AMD EPYC)."]}